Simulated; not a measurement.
{"formula": "TiW5", "space_group": "Cmmm", "property": "Bader charges", "method": {"name": "r²SCAN, with Bader's analysis of the density", "program": "our DFT code", "known_error": "In our tests on over 100 crystals, our DFT code's and VASP's mean charges of an element differed by 0.01 e in the median, and by about 0.3 e at most, in perchlorates, where our DFT code's match a calculation with all the electrons."}, "notes": ["A Bader charge is not an oxidation state: in a salt it's usually smaller, and in an alloy it also counts how the atoms share the space.", "Our own script averages the atoms' charges, and gives any maximum of the density on a bond between two like atoms of a non-metal or metalloid to those atoms.", "Electrons between the atoms, as in an electride, count as an atom's unless the density has a maximum there.", "The values leave out spin–orbit coupling."], "caution": "The crystal's structure or ground state is in some doubt; see the notes after the results.", "values": {"mean_charges_e": {"Ti": 1.27, "W": -0.25}, "mean_basin_volumes_Å3": {"Ti": 9.4, "W": 17.1}}, "structure": {"cell": {"a": 4.466, "b": 9.499, "c": 4.468}, "sites": [["Ti", "2a", 0, 0, 0], ["W", "2c", 0.5, 0, 0.5], ["W", "4i", 0, 0.3303, 0], ["W", "4j", 0, 0.1674, 0.5]], "relaxed_in": "r²SCAN", "starting_structure": "a guess, made by putting other elements into another crystal's structure, and relaxing or resizing it with learned potentials"}, "ground_state": {"method": "r²SCAN", "program": "our DFT code", "energy_above_hull_meV_per_atom": 0, "magnetic_order": "none"}, "notes_on_the_results": {"notes": ["The remaining notes are on the crystal's structure and ground state.", "Learned potentials relaxed some other structures of this formula and put them higher, and DFT didn't calculate them, so one may still be lower."]}, "run_times": {"this_property": ["Our DFT code, r²SCAN single point with Bader charges (6 atoms, 972 k-points): 31 s on 4 vCPUs (AMD EPYC)."]}}